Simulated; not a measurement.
{"material": "amorphous Ge₃₅Sb₇Te₅₈", "family": "chalcogenide glasses", "design": {"Ge": 35, "As": 0, "Sb": 7, "Si": 0, "Ga": 0, "chalcogens": {"Te": 100}}, "nominal_atomic_percent": {"Ge": 35, "Sb": 7, "Te": 58.0}, "method": "One small cell of this glass, which a learned potential quenched from the melt. r²SCAN-D3 in the DFT code relaxed the atoms without spin, in a cell whose volume the potential had set, and HSE06 was run on the result. A gap lies between a cell's highest filled and lowest empty levels at Γ. The gap without tail states leaves about four orbitals per hundred atoms out of each band. The formation energy is from the elements' crystals, with no correction. The quench is many orders of magnitude faster than any real melt's, and the glass has no hydrogen or pores, so a deposited film may be denser or lighter. This composition may crystallise or unmix when it is really melted. In tests r²SCAN-D3 lowered the potential's resting cells by 20 to 75 meV/atom, so the potential's structures are approximate.", "check_against_measurements": "None of these values has been checked against measurements.", "atoms_in_the_cell": {"Ge": 28, "Sb": 4, "Te": 46}, "shows_crystalline_order": false, "formation_energy_ev_per_atom": 0.031, "r2scan_gap_ev": 0.529, "r2scan_gap_without_tail_states_ev": 0.845, "hse06_gap_ev": 0.748, "hse06_gap_without_tail_states_ev": 1.107, "relaxation": {"converged": true, "steps": 19, "energy_change_ev": -2.315, "largest_force_left_ev_per_angstrom": 0.047}, "structure_from_the_learned_potential": {"cubic_cell_side_angstrom": 13.557, "positions_angstrom": {"Ge": [[9.722, 6.221, 11.621], [1.67, 6.839, 8.505], [13.297, 11.92, 6.983], [12.256, 8.284, 5.915], [4.372, 3.425, 2.551], [7.371, 3.467, 6.708], [6.762, 0.012, 4.99], [11.267, 8.168, 0.951], [12.592, 13.314, 10.431], [9.044, 6.926, 7.239], [5.779, 13.269, 7.296], [5.75, 13.392, 1.13], [4.745, 10.634, 2.673], [8.534, 13.413, 9.567], [13.2, 10.867, 2.862], [7.792, 9.398, 12.659], [12.626, 6.544, 2.379], [12.015, 2.428, 2.953], [1.877, 3.644, 1.941], [5.973, 5.517, 13.511], [10.255, 12.695, 4.363], [5.49, 2.226, 12.107], [3.633, 5.357, 5.74], [7.243, 6.367, 3.903], [2.501, 12.608, 9.447], [0.215, 6.741, 12.088], [12.337, 3.204, 13.001], [10.666, 4.194, 5.131]], "Sb": [[1.904, 1.677, 5.478], [10.161, 12.938, 13.17], [6.041, 6.74, 9.934], [0.717, 2.728, 7.95]], "Te": [[3.228, 12.592, 6.933], [8.201, 3.794, 3.989], [4.633, 2.769, 5.165], [0.502, 10.965, 9.678], [10.563, 1.786, 11.698], [9.761, 4.351, 7.814], [7.081, 11.354, 8.509], [6.396, 6.152, 6.58], [6.516, 2.48, 1.172], [0.613, 8.708, 4.11], [4.553, 9.308, 8.773], [10.73, 10.429, 2.138], [4.344, 11.742, 11.074], [1.338, 6.087, 0.85], [9.742, 0.865, 2.296], [1.089, 11.449, 0.775], [8.552, 8.1, 9.905], [3.152, 4.662, 8.398], [5.412, 9.408, 4.861], [12.7, 6.661, 7.956], [2.222, 7.826, 10.85], [10.975, 4.48, 1.327], [7.582, 4.496, 11.266], [4.75, 6.053, 2.669], [7.543, 13.115, 12.162], [9.084, 0.84, 6.172], [10.435, 6.901, 4.509], [12.046, 0.639, 7.912], [3.771, 4.251, 12.498], [11.033, 10.441, 6.745], [3.664, 0.19, 12.953], [0.814, 4.168, 4.354], [4.127, 13.108, 3.323], [6.03, 1.854, 8.797], [13.136, 13.105, 4.302], [7.767, 11.078, 4.742], [5.427, 8.057, 12.484], [12.094, 8.726, 12.093], [8.788, 7.25, 0.536], [2.778, 8.425, 6.768], [10.422, 11.545, 10.46], [2.985, 9.497, 1.097], [7.115, 10.849, 1.505], [0.388, 1.644, 0.893], [1.799, 1.447, 10.228], [13.025, 4.591, 10.866]]}}, "structure_relaxed_by_dft": {"cubic_cell_side_angstrom": 13.557, "positions_angstrom": {"Ge": [[9.465, 5.974, 11.633], [1.679, 6.888, 8.613], [0.026, 11.798, 6.933], [12.299, 8.354, 5.961], [4.195, 3.761, 2.589], [7.571, 3.35, 6.628], [6.967, 0.061, 4.874], [11.083, 7.878, 1.045], [12.799, 13.308, 10.336], [9.22, 6.712, 7.479], [5.757, 13.511, 7.082], [6.529, 0.031, 2.254], [4.57, 10.631, 2.68], [8.639, 13.436, 9.735], [12.977, 10.749, 2.759], [7.818, 9.174, 12.845], [12.369, 6.305, 2.658], [12.016, 2.195, 2.957], [2.251, 3.709, 0.903], [5.871, 5.443, 13.295], [10.249, 12.594, 4.294], [5.39, 1.767, 12.347], [3.393, 5.611, 5.655], [7.221, 6.643, 3.996], [2.757, 12.636, 9.242], [0.293, 6.651, 12.111], [12.25, 3.21, 12.985], [10.717, 4.203, 5.174]], "Sb": [[1.839, 1.938, 5.376], [10.381, 12.976, 12.995], [5.932, 6.968, 9.792], [0.927, 2.73, 7.991]], "Te": [[3.272, 12.729, 6.588], [8.338, 4.136, 3.785], [4.469, 3.005, 5.156], [0.647, 11.094, 9.628], [10.275, 1.985, 11.799], [9.917, 4.083, 7.841], [7.152, 11.569, 8.274], [6.636, 6.098, 6.757], [6.209, 2.646, 1.307], [0.562, 8.705, 4.026], [4.796, 9.438, 8.398], [10.485, 10.274, 1.988], [4.603, 11.859, 10.933], [1.077, 6.096, 1.04], [9.787, 0.842, 2.197], [0.942, 11.4, 0.737], [8.539, 8.162, 10.159], [3.231, 4.797, 8.35], [4.916, 9.517, 5.059], [12.69, 6.67, 8.017], [2.286, 7.83, 10.959], [10.868, 4.295, 1.401], [7.241, 4.497, 11.096], [4.785, 6.311, 2.708], [7.618, 12.898, 12.324], [9.227, 0.747, 6.12], [10.356, 6.965, 4.809], [12.403, 0.606, 7.731], [3.603, 4.098, 12.234], [11.178, 10.509, 6.824], [3.697, 13.329, 13.09], [0.937, 4.668, 4.723], [3.912, 13.13, 3.064], [5.897, 2.07, 8.547], [12.964, 13.015, 4.102], [7.487, 10.901, 4.997], [5.359, 8.085, 12.453], [11.922, 8.418, 12.169], [8.629, 6.915, 0.626], [2.451, 8.66, 6.894], [10.59, 11.63, 10.316], [2.779, 9.454, 1.135], [7.172, 10.456, 1.974], [0.497, 1.688, 0.76], [2.154, 1.44, 10.168], [13.153, 4.477, 10.88]]}}, "run_times": ["a learned potential's quench at 0.5 K/ps in LAMMPS, 4 melts to a run, 4 runs (400 atoms): 4,372 to 4,573 s each on 4 vCPUs (Intel Xeon).", "a learned potential's quench of 6 small cells in LAMMPS (81 atoms): 304 s on 4 vCPUs (AMD EPYC).", "r²SCAN-D3 relaxation, 6 runs (78 to 83 atoms): 127 to 529 s each on 16 vCPUs (AMD EPYC, Intel Xeon).", "r²SCAN-D3 single point, 6 runs (78 to 83 atoms): 9 to 21 s each on 16 vCPUs (AMD EPYC, Intel Xeon).", "HSE06 single point, 6 runs (78 to 83 atoms): 27 to 77 s each on 16 vCPUs (AMD EPYC, Intel Xeon)."]}